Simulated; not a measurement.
{"formula": "CaAg5SbO6", "space_group": "P-31c", "property": "infrared spectrum", "method": {"name": "r²SCAN, from the harmonic vibrations at Γ and the Born charges", "program": "dft", "known_error": "In our tests of r²SCAN on 200 measured infrared and Raman lines of 41 crystals, half of the frequencies were within 1.6% and nine in ten within 7%, soft ones worst, but no intensity was compared with a measurement."}, "notes": ["By symmetry, the optical modes are 4A1g + 10Eg, seen in Raman spectra alone; 8A2u + 15Eu, seen in infrared spectra alone; and 7A1u + 6A2g, seen in neither.", "Only a few kinds of bond are examined in naming a mode's motion, so it may also stretch others.", "The lines are at their harmonic, transverse frequencies. Stability away from Γ wasn't calculated. Intensities are areas, averaged over directions and for a mole of the formula as it's written. A relative one has the largest as 100, and is null where symmetry forbids the line. Brackets give the direction of the field that is absorbed. Only the main shares of the kinetic energy are given.", "The values leave out spin–orbit coupling.", "The remaining notes are on the crystal's structure and ground state.", "r²SCAN puts Cu's and Ag's filled d levels too high, so such a compound's gap is typically 0.8 to 1.5 eV too narrow, and can close."], "structure": {"cell": {"a": 5.912, "c": 12.333}, "sites": [["Ag", "4e", 0, 0, 0.1196], ["Ag", "6g", 0.5, 0, 0], ["Ca", "2c", "1/3", "2/3", 0.25], ["Sb", "2d", "2/3", "1/3", 0.25], ["O", "12i", 0.0423, 0.3975, 0.6589]], "relaxed_in": "r²SCAN", "starting_structure": "a guess, made by putting other elements into another crystal's structure, and relaxing or resizing it with learned potentials"}, "values": {"infrared_active_lines": 23, "strongest_line_cm-1": 376, "its_intensity_km_per_mol": 1780, "total_intensity_km_per_mol": 6717, "highest_polar_longitudinal_frequency_cm-1": 633, "lines": [{"frequency_cm-1": 35, "symmetry": "Eg", "relative_intensity": null, "raman_active": true, "kinetic_energy": "Ag 45%, Sb 27%, O 19%"}, {"frequency_cm-1": 35, "symmetry": "A2u (∥ c)", "relative_intensity": 0, "raman_active": false, "kinetic_energy": "Ag 91%"}, {"frequency_cm-1": 43, "symmetry": "A1u", "relative_intensity": null, "raman_active": false, "kinetic_energy": "Ag 100%"}, {"frequency_cm-1": 48, "symmetry": "A2u (∥ c)", "relative_intensity": 0, "raman_active": false, "kinetic_energy": "Ag 97%"}, {"frequency_cm-1": 50, "symmetry": "Eu (⊥ c)", "relative_intensity": 0, "raman_active": false, "kinetic_energy": "Ag 96%"}, {"frequency_cm-1": 53, "symmetry": "A1u", "relative_intensity": null, "raman_active": false, "kinetic_energy": "Ag 99%"}, {"frequency_cm-1": 72, "symmetry": "Eu (⊥ c)", "relative_intensity": 0, "raman_active": false, "kinetic_energy": "Ag 90%"}, {"frequency_cm-1": 73, "symmetry": "A2g", "relative_intensity": null, "raman_active": false, "kinetic_energy": "Ag 99%"}, {"frequency_cm-1": 76, "symmetry": "Eu (⊥ c)", "relative_intensity": 0, "raman_active": false, "kinetic_energy": "Ag 95%"}, {"frequency_cm-1": 78, "symmetry": "A1g", "relative_intensity": null, "raman_active": true, "kinetic_energy": "Ag 100%"}, {"frequency_cm-1": 83, "symmetry": "Eg", "relative_intensity": null, "raman_active": true, "kinetic_energy": "Ag 97%"}, {"frequency_cm-1": 96, "symmetry": "Eu (⊥ c)", "relative_intensity": 0, "raman_active": false, "kinetic_energy": "Ag 96%"}, {"frequency_cm-1": 98, "symmetry": "Eu (⊥ c)", "relative_intensity": 0, "raman_active": false, "kinetic_energy": "Ag 98%"}, {"frequency_cm-1": 118, "symmetry": "Eu (⊥ c)", "relative_intensity": 0, "raman_active": false, "kinetic_energy": "Ag 83%"}, {"frequency_cm-1": 122, "symmetry": "Eg", "relative_intensity": null, "raman_active": true, "kinetic_energy": "Ag 53%, Sb 23%"}, {"frequency_cm-1": 124, "symmetry": "Eu (⊥ c)", "relative_intensity": 1, "raman_active": false, "kinetic_energy": "Ag 60%, Sb 17%"}, {"frequency_cm-1": 128, "symmetry": "A2u (∥ c)", "relative_intensity": 0, "raman_active": false, "kinetic_energy": "Ag 81%"}, {"frequency_cm-1": 129, "symmetry": "A1u", "relative_intensity": null, "raman_active": false, "kinetic_energy": "Ag 97%"}, {"frequency_cm-1": 140, "symmetry": "Eu (⊥ c)", "relative_intensity": 6, "raman_active": false, "kinetic_energy": "Ag 72%"}, {"frequency_cm-1": 156, "symmetry": "A1u", "relative_intensity": null, "raman_active": false, "kinetic_energy": "Ag 92%"}, {"frequency_cm-1": 158, "symmetry": "A2g", "relative_intensity": null, "raman_active": false, "kinetic_energy": "Ca 78%, O 17%"}, {"frequency_cm-1": 165, "symmetry": "A2u (∥ c)", "relative_intensity": 0, "raman_active": false, "kinetic_energy": "Ca 64%, Ag 18%"}, {"frequency_cm-1": 199, "symmetry": "A2g", "relative_intensity": null, "raman_active": false, "kinetic_energy": "Sb 82%, O 16%"}, {"frequency_cm-1": 251, "symmetry": "A2u (∥ c)", "relative_intensity": 0, "raman_active": false, "kinetic_energy": "Sb 53%, Ag 27%, O 19%"}, {"frequency_cm-1": 263, "symmetry": "Eg", "relative_intensity": null, "raman_active": true, "kinetic_energy": "Ca 68%, Sb 24%"}, {"frequency_cm-1": 267, "symmetry": "Eu (⊥ c)", "relative_intensity": 8, "raman_active": false, "kinetic_energy": "Ca 68%, Sb 24%"}, {"frequency_cm-1": 297, "symmetry": "Eg", "relative_intensity": null, "raman_active": true, "kinetic_energy": "O 95%", "motion": "stretches Ag–O"}, {"frequency_cm-1": 319, "symmetry": "A2g", "relative_intensity": null, "raman_active": false, "kinetic_energy": "O 86%", "motion": "stretches Ag–O"}, {"frequency_cm-1": 328, "symmetry": "Eu (⊥ c)", "relative_intensity": 17, "raman_active": false, "kinetic_energy": "O 90%"}, {"frequency_cm-1": 335, "symmetry": "A2u (∥ c)", "relative_intensity": 13, "raman_active": false, "kinetic_energy": "O 71%, Ca 17%"}, {"frequency_cm-1": 358, "symmetry": "Eg", "relative_intensity": null, "raman_active": true, "kinetic_energy": "O 89%", "motion": "stretches Ag–O"}, {"frequency_cm-1": 369, "symmetry": "A1g", "relative_intensity": null, "raman_active": true, "kinetic_energy": "O 100%", "motion": "stretches Ag–O"}, {"frequency_cm-1": 376, "symmetry": "Eu (⊥ c)", "relative_intensity": 100, "raman_active": false, "kinetic_energy": "O 81%", "motion": "stretches Ag–O"}, {"frequency_cm-1": 383, "symmetry": "A1u", "relative_intensity": null, "raman_active": false, "kinetic_energy": "O 97%", "motion": "stretches Ag–O"}, {"frequency_cm-1": 385, "symmetry": "Eg", "relative_intensity": null, "raman_active": true, "kinetic_energy": "O 83%"}, {"frequency_cm-1": 423, "symmetry": "Eu (⊥ c)", "relative_intensity": 37, "raman_active": false, "kinetic_energy": "O 82%", "motion": "stretches Ag–O"}, {"frequency_cm-1": 428, "symmetry": "Eg", "relative_intensity": null, "raman_active": true, "kinetic_energy": "O 97%", "motion": "stretches Ag–O"}, {"frequency_cm-1": 452, "symmetry": "Eu (⊥ c)", "relative_intensity": 13, "raman_active": false, "kinetic_energy": "O 91%", "motion": "stretches Ag–O"}, {"frequency_cm-1": 457, "symmetry": "A2u (∥ c)", "relative_intensity": 72, "raman_active": false, "kinetic_energy": "O 86%", "motion": "stretches Ag–O"}, {"frequency_cm-1": 468, "symmetry": "A2g", "relative_intensity": null, "raman_active": false, "kinetic_energy": "O 94%"}, {"frequency_cm-1": 474, "symmetry": "Eg", "relative_intensity": null, "raman_active": true, "kinetic_energy": "O 100%", "motion": "stretches Sb–O"}, {"frequency_cm-1": 475, "symmetry": "A1g", "relative_intensity": null, "raman_active": true, "kinetic_energy": "O 100%"}, {"frequency_cm-1": 501, "symmetry": "A1u", "relative_intensity": null, "raman_active": false, "kinetic_energy": "O 94%", "motion": "stretches Ag–O"}, {"frequency_cm-1": 512, "symmetry": "Eu (⊥ c)", "relative_intensity": 0, "raman_active": false, "kinetic_energy": "O 94%", "motion": "stretches Ag–O and Sb–O"}, {"frequency_cm-1": 553, "symmetry": "A2u (∥ c)", "relative_intensity": 76, "raman_active": false, "kinetic_energy": "O 92%", "motion": "stretches Sb–O"}, {"frequency_cm-1": 558, "symmetry": "Eg", "relative_intensity": null, "raman_active": true, "kinetic_energy": "O 95%", "motion": "stretches Sb–O and Ag–O"}, {"frequency_cm-1": 582, "symmetry": "Eu (⊥ c)", "relative_intensity": 31, "raman_active": false, "kinetic_energy": "O 93%", "motion": "stretches Sb–O and Ag–O"}, {"frequency_cm-1": 614, "symmetry": "A2g", "relative_intensity": null, "raman_active": false, "kinetic_energy": "O 86%", "motion": "stretches Sb–O"}, {"frequency_cm-1": 629, "symmetry": "A1g", "relative_intensity": null, "raman_active": true, "kinetic_energy": "O 100%", "motion": "stretches Sb–O and Ag–O"}, {"frequency_cm-1": 648, "symmetry": "A1u", "relative_intensity": null, "raman_active": false, "kinetic_energy": "O 97%", "motion": "stretches Sb–O and Ag–O"}]}, "ground_state": {"method": "r²SCAN", "program": "dft", "energy_above_hull_meV_per_atom": 0, "magnetic_order": "none"}, "notes_on_the_results": {"notes": ["The Born charges, as means over directions and each element's atoms, are 1.08 for Ag, 2.63 for Ca, 4.95 for Sb and −2.16 for O. A line's dipole needn't follow from the mean Born charges, since their principal values run from 0.31 to 1.79 for Ag and from −2.80 to −1.64 for O."]}, "run_times": {"this_property": ["r²SCAN DFPT Γ-point phonons, permittivity and Born charges with their ground state (26 atoms, 147 k-points, further k-points of its own for the field's response): 6.5 min on 16 vCPUs (Intel Xeon)."]}}